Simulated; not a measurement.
{"series": "The wires of Pt2Al3 (space group P-3m1) along [10-10]", "what_changes": "the diameter, and with it the cross-section's shape and any surplus element", "about": "These values are gathered from the members' own records, and the series may have further members that aren't given here. A pair of members is compared in the methods that have both. The methods disagree on it if two put it in opposite orders, each by more than any stated margin, and it's otherwise too close to tell if one is within that margin. Signs are counted likewise. A percentage is null where the mean size is within the margin. Agreement between methods doesn't show that they're right.", "quantities": [{"quantity": "the ballistic conductance per area along [10-10], in 1/(fΩ m²)", "methods_and_checks": ["Plane-wave DFT in VASP, for perfect, free-standing cuts through the crystal, relaxed in r²SCAN in their shortest repeat, and scaled to each other method's lattice. PBEsol+SOC has spin–orbit coupling. Sizes are nominal. The ballistic conductance counts the open channels at 300 K, and isn't a resistivity. It hasn't been checked against measurements."], "members": [{"member": "0.44 nm, of Al4Pt3", "note": "An atom moved by 0.9 Å from the ideal cut, so this has partly rebuilt itself, and may no longer have the named faces or the crystal's packing. In r²SCAN, PBEsol, RPBE and PBEsol+SOC it has a gap, so only thermal carriers conduct, and their number is very unsure, as these functionals usually underestimate gaps. The work function is then counted from within that gap.", "r²SCAN": 0.102, "PBEsol": 0.143, "RPBE": 0.0217, "PBEsol+SOC": 0.0345}, {"member": "0.65 nm, of Al9Pt6", "note": "An atom moved by 1.2 Å from the ideal cut, so this has partly rebuilt itself, and may no longer have the named faces or the crystal's packing. In r²SCAN, PBEsol and RPBE the conductance changes by over half within 0.1 eV of the chemical potential, so a small error in the levels would move it much.", "r²SCAN": 0.873, "PBEsol": 0.829, "RPBE": 0.82, "PBEsol+SOC": 0.565}, {"member": "0.75 nm, of Al12Pt8", "note": "An atom moved by 2.0 Å from the ideal cut, so this has partly rebuilt itself, and may no longer have the named faces or the crystal's packing. One of PBEsol's two first relaxations ran out of steps, and might have ended lower. In r²SCAN, PBEsol, RPBE and PBEsol+SOC it has a gap, so only thermal carriers conduct, and their number is very unsure, as these functionals usually underestimate gaps. The work function is then counted from within that gap.", "r²SCAN": 0.0453, "PBEsol": 0.0812, "RPBE": 0.0974, "PBEsol+SOC": 0.151}, {"member": "1.03 nm, of Al22Pt16", "r²SCAN": 0.412, "PBEsol": 0.437, "RPBE": 0.43, "PBEsol+SOC": 0.365}], "agreement": {"margin": 0.01, "all methods": {"on_each_member's_sign": {"agree": 4, "disagree": 0}, "on_each_pair's_order": {"agree": 5, "disagree": 1}}, "PBEsol against r²SCAN": {"on_each_member's_sign": {"agree": 4, "disagree": 0}, "on_each_pair's_order": {"agree": 6, "disagree": 0}, "mean_difference": 0.0145, "mean_absolute_difference_as_percent_of_the_mean_size": 10.2, "mean_absolute_difference_in_changes_between_members_as_percent_of_their_mean_size": 9.5}, "RPBE against r²SCAN": {"on_each_member's_sign": {"agree": 4, "disagree": 0}, "on_each_pair's_order": {"agree": 5, "disagree": 1}, "mean_difference": -0.0158, "mean_absolute_difference_as_percent_of_the_mean_size": 14.2, "mean_absolute_difference_in_changes_between_members_as_percent_of_their_mean_size": 16.8}, "PBEsol+SOC against r²SCAN": {"on_each_member's_sign": {"agree": 4, "disagree": 0}, "on_each_pair's_order": {"agree": 5, "disagree": 1}, "mean_difference": -0.0792, "mean_absolute_difference_as_percent_of_the_mean_size": 36.9, "mean_absolute_difference_in_changes_between_members_as_percent_of_their_mean_size": 45.2}}}, {"quantity": "the excess energy over the bulk and any surplus element, for the nominal surface, in J/m²", "methods_and_checks": ["Plane-wave DFT in VASP, for perfect, free-standing cuts through the crystal, relaxed in r²SCAN in their shortest repeat, and scaled to each other method's lattice. PBEsol+SOC has spin–orbit coupling. Sizes are nominal. The ballistic conductance counts the open channels at 300 K, and isn't a resistivity. It hasn't been checked against measurements."], "members": [{"member": "0.44 nm, of Al4Pt3", "note": "An atom moved by 0.9 Å from the ideal cut, so this has partly rebuilt itself, and may no longer have the named faces or the crystal's packing. In r²SCAN, PBEsol, RPBE and PBEsol+SOC it has a gap, so only thermal carriers conduct, and their number is very unsure, as these functionals usually underestimate gaps. The work function is then counted from within that gap.", "r²SCAN": 1.67, "PBEsol": 1.73, "RPBE": 1.27}, {"member": "0.65 nm, of Al9Pt6", "note": "An atom moved by 1.2 Å from the ideal cut, so this has partly rebuilt itself, and may no longer have the named faces or the crystal's packing. In r²SCAN, PBEsol and RPBE the conductance changes by over half within 0.1 eV of the chemical potential, so a small error in the levels would move it much.", "r²SCAN": 1.76, "PBEsol": 1.79, "RPBE": 1.36}, {"member": "0.75 nm, of Al12Pt8", "note": "An atom moved by 2.0 Å from the ideal cut, so this has partly rebuilt itself, and may no longer have the named faces or the crystal's packing. One of PBEsol's two first relaxations ran out of steps, and might have ended lower. In r²SCAN, PBEsol, RPBE and PBEsol+SOC it has a gap, so only thermal carriers conduct, and their number is very unsure, as these functionals usually underestimate gaps. The work function is then counted from within that gap.", "r²SCAN": 1.91, "PBEsol": 1.93, "RPBE": 1.49}, {"member": "1.03 nm, of Al22Pt16", "r²SCAN": 1.76, "PBEsol": 1.8, "RPBE": 1.39}], "agreement": {"margin": 0.03, "all methods": {"on_each_member's_sign": {"agree": 4, "disagree": 0}, "on_each_pair's_order": {"agree": 5, "disagree": 0, "too_close_to_tell": 1}}, "PBEsol against r²SCAN": {"on_each_member's_sign": {"agree": 4, "disagree": 0}, "on_each_pair's_order": {"agree": 5, "disagree": 0, "too_close_to_tell": 1}, "mean_difference": 0.0375, "mean_absolute_difference_as_percent_of_the_mean_size": 2.1, "mean_absolute_difference_in_changes_between_members_as_percent_of_their_mean_size": 18.1}, "RPBE against r²SCAN": {"on_each_member's_sign": {"agree": 4, "disagree": 0}, "on_each_pair's_order": {"agree": 5, "disagree": 0, "too_close_to_tell": 1}, "mean_difference": -0.397, "mean_absolute_difference_as_percent_of_the_mean_size": 22.4, "mean_absolute_difference_in_changes_between_members_as_percent_of_their_mean_size": 20.8}}}]}